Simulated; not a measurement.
{"title": "Ordered monolayers of R–COOH (R = 11-hydroxyundecyl) on bare Ag(111)", "method": "Plane-wave PAW DFT in VASP 6.6.1, at 0 K with no vibrations. rev-vdW-DF2 relaxed the structures, and r²SCAN+rVV10, optB88-vdW and BEEF-vdW are single points on those. The three vdW-DFs use VASP's recommended PAW datasets at 500 eV, and r²SCAN+rVV10 harder ones at 600 eV. The single points have real-space projectors, a dipole correction and on a metal a finer mesh of k-points than the relaxations. Smearing is Gaussian, of 0.15 eV on a metal and otherwise 0.03, and energies are extrapolated to none. At each density, rigid molecules with extended chains were packed from random starts, the learned potential PET-MAD-S with D3 relaxed and varied the best of those, and DFT relaxed the lowest few. The free molecule is the lowest of up to four conformers, with its chain extended.", "known_errors": "This kind of calculation missed our marks against measured monolayers, each of which was compared at its measured density, or else at the one with the lowest energy per molecule. For 33 layers the change of work function was off by 0.5 to 0.6 eV (69 to 87%, by the functional), mostly too negative, which is about as poor as guessing one value. Only 8 of those were measured from a clean face, and there rev-vdW-DF2 was off by 0.4 eV (56%). The tilts of 22 were off by 23° (109%), mostly too large. The thicknesses of 13 were off by 18%, and the densities of 18 by 19%, both mostly too small. The energies are unchecked. A second, harder search of 55 random layers found a packing over 0.1 eV lower for 3 of them, by up to 0.3 eV (16%). It moved their changes of work function, which depend strongly on the packing, by about 0.14 eV (12%) on average, and by up to 1.6 eV. Finer k-points moved 16 layers' energies by at most 0.02 eV (0.3% on average). The layer is a perfect crystal with at most three molecules in its cell, on a flat face. So small a cell can space the heads unevenly, which overstates a layer's crowding. A real layer has disordered chains, domains and pinholes, and may rebuild the face, as thiolates do on Cu, Ag and Au by binding adatoms. The search started from the stated form of the head, with acidic protons free to move, so another form may be lower. No barrier to forming the layer, or to its falling apart, was calculated. The energies leave out the entropy that a gas loses on binding, and any solvent, so they don't by themselves say which density forms. ", "face": {"name": "bare Ag(111)", "made": "The slab was cut from the bulk crystal, with 4 atomic layers. The lowest 2 are held at the bulk's places. It keeps the lattice constants of r²SCAN+rVV10, and was relaxed again in each layer's own cell."}, "molecule": {"formula": "C₁₂H₂₄O₃", "smiles": "OC(=O)CCCCCCCCCCCO", "R": "11-hydroxyundecyl"}, "equation": "R–COOH → RCOO* + ½ H₂", "notation": "* marks what is on the face, and a negative energy is downhill from the clean face and the gas. A tilt is from the face's normal, and the thickness runs from the clean face's highest atom to each molecule's highest, both other than H, and is averaged over the cell's molecules. The change of work function is that of the vacuum level over the face, against that under the slab.", "layers": [{"molecules_per_nm²": 5.56, "area_per_molecule_Å²": 18.0, "molecules_in_the_cell": 2, "k_points": "6×9", "energy_of_the_equation_per_molecule_eV": {"rev-vdW-DF2": -1.27, "r²SCAN+rVV10": -1.54, "optB88-vdW": -1.81, "BEEF-vdW": -0.63}, "energy_per_area_in_rev-vdW-DF2_eV_per_nm²": -7.1, "change_of_work_function_eV": {"rev-vdW-DF2": 0.38, "r²SCAN+rVV10": 0.49, "optB88-vdW": 0.44, "BEEF-vdW": 0.66}, "work_function_of_the_clean_slab_eV": {"rev-vdW-DF2": 4.77, "r²SCAN+rVV10": 4.53, "optB88-vdW": 4.79, "BEEF-vdW": 4.65}, "tilt_of_each_tail_degrees": [26, 27], "thickness_Å": 16.2, "gauche_bonds_within_the_cell's_tails": 0, "each_molecule's_bonds_to_the_face_Å": ["O–Ag 2.20, O–Ag 2.34", "O–Ag 2.21, O–Ag 2.34, O–Ag 2.54"], "packings_relaxed_with_the_potential": 80, "DFT's_other_packings_above_it_eV_per_molecule": [0.0, 0.02]}, {"molecules_per_nm²": 4.63, "area_per_molecule_Å²": 21.6, "molecules_in_the_cell": 1, "k_points": "10×10", "energy_of_the_equation_per_molecule_eV": {"rev-vdW-DF2": -1.15, "r²SCAN+rVV10": -1.41, "optB88-vdW": -1.68, "BEEF-vdW": -0.72}, "energy_per_area_in_rev-vdW-DF2_eV_per_nm²": -5.3, "change_of_work_function_eV": {"rev-vdW-DF2": 0.05, "r²SCAN+rVV10": 0.12, "optB88-vdW": 0.06, "BEEF-vdW": 0.29}, "work_function_of_the_clean_slab_eV": {"rev-vdW-DF2": 4.77, "r²SCAN+rVV10": 4.53, "optB88-vdW": 4.8, "BEEF-vdW": 4.65}, "tilt_of_each_tail_degrees": [38], "thickness_Å": 14.4, "gauche_bonds_within_the_cell's_tails": 0, "each_molecule's_bonds_to_the_face_Å": ["O–Ag 2.31, O–Ag 2.38, O–Ag 2.38"], "packings_relaxed_with_the_potential": 61, "DFT's_other_packings_above_it_eV_per_molecule": [0.0, 0.06]}, {"molecules_per_nm²": 3.97, "area_per_molecule_Å²": 25.2, "molecules_in_the_cell": 2, "k_points": "6×6", "energy_of_the_equation_per_molecule_eV": {"rev-vdW-DF2": -1.19, "r²SCAN+rVV10": -1.45, "optB88-vdW": -1.71, "BEEF-vdW": -0.64}, "energy_per_area_in_rev-vdW-DF2_eV_per_nm²": -4.7, "change_of_work_function_eV": {"rev-vdW-DF2": -0.51, "r²SCAN+rVV10": -0.45, "optB88-vdW": -0.47, "BEEF-vdW": -0.3}, "work_function_of_the_clean_slab_eV": {"rev-vdW-DF2": 4.78, "r²SCAN+rVV10": 4.53, "optB88-vdW": 4.79, "BEEF-vdW": 4.64}, "tilt_of_each_tail_degrees": [50, 50], "thickness_Å": 12.4, "gauche_bonds_within_the_cell's_tails": 0, "each_molecule's_bonds_to_the_face_Å": ["O–Ag 2.24, O–Ag 2.31", "O–Ag 2.24, O–Ag 2.37, O–Ag 2.51"], "packings_relaxed_with_the_potential": 80, "DFT's_other_packings_above_it_eV_per_molecule": [0.02, 0.03]}], "between_the_densities": {"molecules_per_nm²_with_the_lowest_energy_per_molecule": {"rev-vdW-DF2": 5.56, "r²SCAN+rVV10": 5.56, "optB88-vdW": 5.56, "BEEF-vdW": 4.63}, "one_density_is_within_0.05_eV_of_the_lowest_in_every_method": false, "energy_of_each_added_molecule_eV": {"from 3.97 to 4.63 per nm²": {"rev-vdW-DF2": -0.9, "r²SCAN+rVV10": -1.2, "optB88-vdW": -1.4, "BEEF-vdW": -1.2}, "from 4.63 to 5.56 per nm²": {"rev-vdW-DF2": -1.9, "r²SCAN+rVV10": -2.2, "optB88-vdW": -2.5, "BEEF-vdW": -0.2}}, "note": "An added molecule's energy is a small difference between two layers, which magnifies their errors several times."}, "structure_of_one_layer": {"molecules_per_nm²": 4.63, "cell_Å": [[-4.324, 2.496, 0.0], [0.0, -4.993, 0.0], [0.0, 0.0, 42.0]], "atoms_Å": ["Ag -1.44 -0.83 1.00 held", "Ag 0.00 -1.66 3.35 held", "Ag -2.88 0.00 5.72", "Ag -1.48 -0.80 8.05", "Ag -2.88 1.66 1.00 held", "Ag -1.44 0.83 3.35 held", "Ag -0.00 0.01 5.72", "Ag -2.87 1.68 8.11", "Ag 0.00 -3.33 1.00 held", "Ag -2.88 -1.66 3.35 held", "Ag -1.45 -2.51 5.76", "Ag 0.01 -3.33 8.06", "O -0.05 -0.82 9.95", "C -0.13 -1.90 10.66", "O 0.35 -3.02 10.32", "C -0.89 -1.79 11.97", "C -1.21 -3.12 12.63", "C -1.95 -2.96 13.95", "C -2.29 -4.29 14.62", "C -3.01 -4.14 15.96", "C -3.35 -5.47 16.63", "C -4.06 -5.31 17.97", "C -4.40 -6.64 18.64", "C -5.09 -6.49 19.99", "C -5.48 -7.83 20.62", "C -6.19 -7.66 21.95", "O -6.74 -8.90 22.46", "H -0.29 -1.14 12.64", "H -1.81 -1.22 11.75", "H -0.28 -3.69 12.78", "H -1.81 -3.73 11.93", "H -2.88 -2.39 13.79", "H -1.34 -2.35 14.64", "H -1.35 -4.87 14.77", "H -2.91 -4.90 13.94", "H -3.94 -3.55 15.81", "H -2.38 -3.53 16.64", "H -2.42 -6.06 16.77", "H -3.98 -6.07 15.94", "H -4.99 -4.72 17.83", "H -3.42 -4.71 18.65", "H -3.47 -7.24 18.77", "H -5.04 -7.23 17.96", "H -4.43 -5.94 20.68", "H -6.00 -5.86 19.87", "H -4.58 -8.45 20.76", "H -6.15 -8.38 19.93", "H -5.51 -7.20 22.69", "H -7.06 -6.99 21.84", "H -5.99 -9.49 22.68"]}, "run_times": ["rev-vdW-DF2 relaxation of a molecule in VASP, with the learned potential PET-MAD-S choosing the steps, 3 runs (39 atoms): 444 to 536 s each on 32 vCPUs (AMD EPYC).", "single points of a molecule in VASP, in rev-vdW-DF2, optB88-vdW, BEEF-vdW (39 atoms): 585 s on 32 vCPUs (AMD EPYC).", "single points of a molecule in VASP, in r²SCAN+rVV10 (39 atoms): 527 s on 32 vCPUs (AMD EPYC).", "rev-vdW-DF2 relaxation of a molecule in VASP, with the learned potential PET-MAD-S choosing the steps (2 atoms): 160 s on 8 vCPUs (AMD EPYC).", "single points of a molecule in VASP, in rev-vdW-DF2, optB88-vdW, BEEF-vdW (2 atoms): 206 s on 8 vCPUs (AMD EPYC).", "single points of a molecule in VASP, in r²SCAN+rVV10 (2 atoms): 183 s on 8 vCPUs (AMD EPYC).", "search over packings with the learned potential PET-MAD-S and D3, 2 runs (96 to 104 atoms): 570 to 959 s each on 32 vCPUs (AMD EPYC).", "rev-vdW-DF2 relaxation in VASP, with the learned potential PET-MAD-S choosing the steps, 7 runs (96 to 104 atoms): 1,375 to 5,083 s each on 32 vCPUs (AMD EPYC, Intel Xeon).", "rev-vdW-DF2 relaxation in VASP, with the learned potential PET-MAD-S choosing the steps, 10 runs (12 to 50 atoms): 404 to 2,706 s each on 16 vCPUs (AMD EPYC, Intel Xeon).", "single points in VASP, in rev-vdW-DF2, optB88-vdW, BEEF-vdW, 3 runs (96 to 104 atoms): 2,547 to 2,912 s each on 32 vCPUs (AMD EPYC, Intel Xeon).", "single points in VASP, in r²SCAN+rVV10, 6 runs (12 to 104 atoms): 1,378 to 6,954 s each on 32 vCPUs (AMD EPYC, Intel Xeon).", "single points in VASP, in rev-vdW-DF2, with spin, 2 runs (96 to 104 atoms): 785 to 992 s each on 32 vCPUs (Intel Xeon).", "single points in VASP, in rev-vdW-DF2, optB88-vdW, BEEF-vdW, 5 runs (12 to 50 atoms): 1,936 to 2,822 s each on 16 vCPUs (AMD EPYC, Intel Xeon).", "search over packings with the learned potential PET-MAD-S and D3 (50 atoms): 157 s on 16 vCPUs (Intel Xeon).", "single points in VASP, in rev-vdW-DF2, with spin (50 atoms): 553 s on 16 vCPUs (Intel Xeon)."]}